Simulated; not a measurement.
{"material": "Fm-3m Au(111) on I4/mmm Sm₂O₂Te(103)", "family": "metals on semiconductors and insulators", "design": {"substrate": "Sm2O2Te", "film": "Au", "fit": 1}, "method": "One abrupt interface between two stoichiometric slabs in vacuum, at 0 K, with the film strained to the substrate. Indices are on the axes of each space group's standard setting. Each crystal was relaxed beforehand in r²SCAN+rVV10 in VASP. The learned potential PET-MAD ranked its faces and endings, and with D3 chose the arrangement, and but for magnetic metals and some other magnets set the film's thinning and inner displacements and each slab's far face, which DFT holds as they are. r²SCAN+rVV10 in our DFT code (PAW, 480 eV, dipole correction) relaxed up to 6 Å on each side of the interface, and the same atoms of each slab alone, for up to three pairs of endings. The values are those of the pair with the highest work of separation less the cost of its two cuts, which is the potential's less what the bare slabs gain in DFT. Band edges are those of the unstrained bulk crystals in HSE06, plus any spin–orbit shift from r²SCAN in VASP, lined up by the atoms' potentials in each slab's middle, and followed to the interface along any field there.", "check_against_measurements": {"summary": "The barriers were compared with published measurements on 249 pairs, whatever face was measured and with a pair's two barriers related by its measured gap, and were 0.45 eV off for electrons and 0.53 for holes (root mean square), with the largest misses on wide gaps. Their differences between two substrates under one metal beat predicting none, though for electrons only narrowly without the gaps of over 5 eV, but those between two metals on one substrate didn't: they were 0.44 eV off against 0.38, though 70% of those measured at 0.2 eV or more had the right sign. The works were compared with those of 62 pairs, mostly from liquid drops on ceramics or glass and then raised by 28% (the median by which the solid metals' calculated surface energies exceed their liquids' measured surface tensions), and were 0.76 J/m² too high on average, most of all on nitrides, SiC and diamond, and their differences were worse than predicting none (1.04 against 0.54 J/m²). The dipole is unchecked. Where two metals' barriers were calculated to differ by 0.65 eV or more, the measured difference was typically a third of that, so a ranking of metals is the calculation's, and may not hold in real contacts. The 25 electron barriers that were calculated at 0.6 eV or less, with 1.5 eV or more for holes, were 0.5 eV too low on average. About a fifth of the library was added after this comparison: most of its magnets, ordered alloys and semimetals, every crystal of over 24 atoms, and those with Pr, Nd or a noble gas. Eleven electron barriers with those metals, seven of them Cr's, were then 0.77 eV off, or 0.43 without Cr on BN, which was 2.2 eV too low. Three more were stopped unfinished.", "properties": {"electron barrier": {"bar": "missed, with an error in a change of substrate of 0.63 eV, against a bar of 0.40 and 1.31 for predicting no change", "least_change_taken_as_resolved": "0.65 eV"}, "hole barrier": {"bar": "missed, with an error in a change of substrate of 0.80 eV, against a bar of 0.40 and 1.71 for predicting no change", "least_change_taken_as_resolved": "0.8 eV"}}, "failed": {"a barrier's change between two metals on one substrate": "an error of 0.44 eV, against a bar of 0.40 and 0.38 for predicting no change", "work of separation": "an error in a change of 1.04 J/m², against a bar of 0.45 and 0.54 for predicting no change"}}, "warnings": ["The 4f electrons of Sm are held in the core, as for a trivalent atom, by pslibrary's PAW files with an added f projector that was set by agreement with VASP.", "Nothing tests how far the two crystals would react in time, or whether this interface could be grown. Other faces, endings or oxygen contents can give very different values."], "caution": "Some of these results are doubtful; see the notes after them.", "substrate": {"formula": "Sm2O2Te", "space_group": "I4/mmm", "lattice_lengths_A": [3.991, 3.991, 12.676], "face": "(103)", "cells_in_the_ending": 1, "outer_planes_before_relaxing": "O, Sm₂Te at 0.7 Å, O at 1.5 Å, O at 2.9 Å", "on_the_relaxed_bare_face": "each element's outermost atom lies at a depth of 0.0 Å for O, 0.7 Å for Te and 0.7 Å for Sm", "hse06_gap_eV": 2.03, "r2scan_rvv10_gap_without_spin_orbit_coupling_eV": 1.81, "spin_orbit_coupling_included": true, "bare_ionisation_energy_eV": 4.52, "bare_electron_affinity_eV": 2.49}, "film": {"formula": "Au", "space_group": "Fm-3m", "lattice_lengths_A": [4.112, 4.112, 4.112], "face": "(111)", "cells_in_the_ending": 1, "outer_planes_before_relaxing": "Au, Au at 2.4 Å", "note": "The lattice lengths are the unstrained crystal's, and the bare levels the strained film's.", "bare_work_function_eV": 5.12}, "fit": "9 cells of Au(111) on 2 of Sm₂O₂Te(103), with [1-32] along [010], in 69.6 Å² and 115 atoms; the film is strained by +4.7% and +0.9% in the plane and −3.6% along its normal", "values": {"electron_barrier_eV": 1.19, "hole_barrier_eV": 0.83, "work_of_separation_J_per_m2": 1.2, "shortest_distance_across_A": 2.37, "interface_dipole_eV": 1.43}, "standard_errors": {}, "definitions": {"electron_barrier_eV": "The substrate's conduction edge less the Fermi level.", "hole_barrier_eV": "The Fermi level less the substrate's valence edge.", "work_of_separation_J_per_m2": "The energy to part the interface into two relaxed slabs, with the film still strained.", "shortest_distance_across_A": "The shortest distance between an atom of the substrate and one of the film.", "interface_dipole_eV": "How far joining raises the film's levels against the substrate's, from where a common vacuum level puts them."}, "search": ["the learned potential PET-MAD, with D3's dispersion, relaxed 32 placings, and has a work of separation of 1.18 J/m² for this one", "Sm₂O₂Te ends, before relaxing and in one cell of its face, in O, Sm₂Te at 0.7 Å, O at 1.5 Å, O at 2.9 Å", "the potential has no spin, and was given Y in place of Sm"], "other_endings": [], "bonding": "shortest distance across 2.37 Å (Au–O, the film's atom first); contacts within 1.17 times their covalent radii and 0.7 Å of both atoms' shortest: Au–Te 4.3 per nm² at 2.77–2.90 Å, Au–Sm 10.1 per nm² at 3.03–3.51 Å", "structure": {"cell_A": [[-7.983, 0.0, 0.0], [-1.996, -8.719, 0.0], [0.0, 0.0, 43.2]], "symbols": "O Sm Te Sm O O Sm Te Sm O O Sm Te Sm O O Sm Te Sm O O Sm Te Sm O O Sm Te Sm O O Sm Te Sm O O Sm Te Sm O O Sm Te Sm O O Sm Te Sm O O Sm Te Sm O O Sm Te Sm O O Sm Te Sm O O Sm Te Sm O Au Au Au Au Au Au Au Au Au Au Au Au Au Au Au Au Au Au Au Au Au Au Au Au Au Au Au Au Au Au Au Au Au Au Au Au Au Au Au Au Au Au Au Au Au", "substrate_atoms": 70, "positions_from_the_learned_potential_A": [[-3.99, -4.77, 6.8], [-3.99, -6.89, 7.52], [-4.0, -0.92, 7.4], [-5.99, -4.02, 7.49], [-5.99, -6.1, 8.16], [-3.99, -7.37, 9.63], [-5.99, -0.84, 10.15], [-3.99, -3.72, 10.2], [-5.99, -6.65, 10.35], [-3.99, -0.05, 10.95], [-5.99, -1.43, 12.3], [-5.99, -3.63, 12.97], [-3.99, -6.47, 13.02], [-3.99, -0.6, 13.08], [-3.99, -2.8, 13.75], [-5.99, -4.17, 15.2], [-5.99, -6.37, 15.87], [-5.99, -0.5, 15.92], [-3.99, -3.34, 15.98], [-3.99, -5.54, 16.65], [-5.99, -6.91, 18.1], [-3.99, -0.39, 18.77], [-5.99, -3.24, 18.83], [-3.99, -6.08, 18.88], [-3.99, -8.28, 19.55], [-3.99, -0.92, 20.94], [-3.98, -3.05, 21.56], [-6.0, -6.05, 21.66], [-5.99, -0.16, 21.66], [-5.98, -2.31, 22.27], [-3.99, -3.61, 23.72], [-3.98, -5.74, 24.35], [-3.96, -0.01, 24.69], [-6.0, -2.89, 24.41], [-6.0, -5.03, 24.88], [-7.98, -4.77, 6.8], [-7.98, -6.89, 7.52], [-7.99, -0.92, 7.4], [-2.0, -4.02, 7.49], [-2.0, -6.1, 8.16], [-7.98, -7.37, 9.63], [-2.0, -0.84, 10.15], [-7.98, -3.72, 10.2], [-2.0, -6.65, 10.35], [-7.98, -0.05, 10.95], [-2.0, -1.43, 12.3], [-2.0, -3.63, 12.97], [-7.98, -6.47, 13.02], [-7.98, -0.6, 13.08], [-7.98, -2.8, 13.75], [-2.0, -4.17, 15.2], [-2.0, -6.37, 15.87], [-2.0, -0.5, 15.92], [-7.98, -3.34, 15.98], [-7.98, -5.54, 16.65], [-2.0, -6.91, 18.1], [-7.98, -0.39, 18.77], [-2.0, -3.24, 18.83], [-7.98, -6.08, 18.88], [-7.98, -8.28, 19.55], [-7.98, -0.92, 20.92], [-8.0, -3.05, 21.56], [-2.01, -5.94, 21.57], [-1.99, -0.14, 21.67], [-2.0, -2.28, 22.3], [-7.99, -3.61, 23.7], [-7.99, -5.76, 24.31], [-9.94, -8.62, 24.33], [-1.98, -2.89, 24.45], [-1.98, -5.04, 24.87], [-8.06, -4.58, 36.4], [-6.36, -4.89, 34.08], [-7.54, -6.17, 31.8], [-8.05, -4.52, 29.53], [-6.36, -4.84, 27.25], [-8.72, -7.48, 36.4], [-7.02, -7.79, 34.08], [-6.21, -0.36, 31.8], [-8.71, -7.47, 29.43], [-7.06, -7.73, 27.1], [-2.96, -5.55, 36.4], [-9.24, -5.86, 34.08], [-2.44, -7.14, 31.8], [-2.95, -5.49, 29.56], [-9.23, -5.77, 27.26], [-7.39, -1.67, 36.4], [-5.69, -1.98, 34.08], [-6.87, -3.26, 31.8], [-7.39, -1.57, 29.52], [-5.72, -1.94, 27.25], [-3.62, -8.45, 36.4], [-7.91, -0.04, 34.08], [-1.11, -1.32, 31.8], [-3.61, -8.44, 29.46], [-9.93, -8.72, 27.08], [-5.84, -6.52, 36.4], [-4.14, -6.82, 34.08], [-5.32, -8.1, 31.8], [-5.86, -6.51, 29.5], [-4.08, -6.72, 27.27], [-2.29, -2.64, 36.4], [-8.57, -2.95, 34.08], [-1.77, -4.23, 31.8], [-2.29, -2.55, 29.49], [-8.52, -2.87, 27.21], [-4.51, -0.7, 36.4], [-2.81, -1.01, 34.08], [-3.99, -2.29, 31.8], [-4.48, -0.64, 29.49], [-2.79, -1.06, 27.07], [-5.18, -3.61, 36.4], [-3.47, -3.92, 34.08], [-4.65, -5.2, 31.8], [-5.2, -3.56, 29.55], [-3.51, -3.85, 27.27]], "relaxed_positions_A": [[-3.99, -4.77, 6.8], [-3.99, -6.89, 7.52], [-4.0, -0.92, 7.4], [-5.99, -4.02, 7.49], [-5.99, -6.1, 8.16], [-3.99, -7.37, 9.63], [-5.99, -0.84, 10.15], [-3.99, -3.72, 10.2], [-5.99, -6.65, 10.35], [-3.99, -0.05, 10.95], [-5.99, -1.43, 12.3], [-5.99, -3.63, 12.97], [-3.99, -6.47, 13.02], [-3.99, -0.6, 13.08], [-3.99, -2.8, 13.75], [-5.99, -4.17, 15.2], [-5.99, -6.37, 15.87], [-5.99, -0.5, 15.92], [-3.99, -3.34, 15.98], [-3.99, -5.54, 16.65], [-5.99, -6.91, 18.1], [-3.99, -0.39, 18.77], [-5.99, -3.24, 18.83], [-3.99, -6.08, 18.88], [-3.99, -8.28, 19.55], [-3.98, -0.92, 21.01], [-3.98, -3.12, 21.67], [-5.98, -6.03, 21.76], [-5.99, -0.11, 21.77], [-5.97, -2.29, 22.42], [-3.98, -3.65, 23.89], [-3.97, -5.85, 24.59], [-3.96, 0.03, 24.88], [-5.98, -2.85, 24.67], [-5.99, -5.05, 25.15], [-7.98, -4.77, 6.8], [-7.98, -6.89, 7.52], [-7.99, -0.92, 7.4], [-2.0, -4.02, 7.49], [-2.0, -6.1, 8.16], [-7.98, -7.37, 9.63], [-2.0, -0.84, 10.15], [-7.98, -3.72, 10.2], [-2.0, -6.65, 10.35], [-7.98, -0.05, 10.95], [-2.0, -1.43, 12.3], [-2.0, -3.63, 12.97], [-7.98, -6.47, 13.02], [-7.98, -0.6, 13.08], [-7.98, -2.8, 13.75], [-2.0, -4.17, 15.2], [-2.0, -6.37, 15.87], [-2.0, -0.5, 15.92], [-7.98, -3.34, 15.98], [-7.98, -5.54, 16.65], [-2.0, -6.91, 18.1], [-7.98, -0.39, 18.77], [-2.0, -3.24, 18.83], [-7.98, -6.08, 18.88], [-7.98, -8.28, 19.55], [-7.98, -0.92, 21.0], [-7.98, -3.12, 21.67], [-1.99, -5.97, 21.69], [-1.99, -0.09, 21.78], [-1.99, -2.28, 22.44], [-7.97, -3.65, 23.87], [-7.96, -5.87, 24.52], [-9.95, -8.65, 24.54], [-1.98, -2.87, 24.69], [-1.95, -5.09, 25.14], [-8.09, -4.57, 36.63], [-6.39, -4.88, 34.3], [-7.57, -6.16, 32.02], [-8.08, -4.5, 29.76], [-6.47, -4.84, 27.46], [-8.75, -7.48, 36.63], [-7.05, -7.78, 34.3], [-6.24, -0.35, 32.02], [-8.77, -7.41, 29.65], [-7.2, -7.72, 27.32], [-2.99, -5.54, 36.63], [-9.27, -5.85, 34.3], [-2.47, -7.13, 32.02], [-3.0, -5.44, 29.79], [-9.34, -5.62, 27.47], [-7.42, -1.66, 36.63], [-5.72, -1.97, 34.3], [-6.9, -3.25, 32.02], [-7.42, -1.52, 29.76], [-5.74, -1.87, 27.52], [-3.65, -8.44, 36.63], [-7.94, -0.03, 34.3], [-1.14, -1.32, 32.02], [-3.66, -8.42, 29.72], [-10.02, -8.68, 27.31], [-5.87, -6.51, 36.63], [-4.17, -6.82, 34.3], [-5.35, -8.1, 32.02], [-5.91, -6.48, 29.73], [-4.13, -6.71, 27.54], [-2.32, -2.63, 36.63], [-8.6, -2.94, 34.3], [-1.8, -4.22, 32.02], [-2.34, -2.55, 29.71], [-8.51, -2.81, 27.45], [-4.54, -0.7, 36.63], [-2.84, -1.0, 34.3], [-4.02, -2.28, 32.02], [-4.51, -0.59, 29.73], [-2.81, -1.06, 27.31], [-5.21, -3.6, 36.63], [-3.5, -3.91, 34.3], [-4.69, -5.19, 32.02], [-5.25, -3.55, 29.78], [-3.66, -3.82, 27.45]], "largest_force_eV_per_A": 0.061}, "notes_on_the_results": {"known_limit": "Against measurements of liquid metals on crystals with a gap, this method's works of separation did worse than predicting no change. They are those of ideal, clean faces, and can be many times the measured ones, above all on diamond, SiC and nitrides. Where our DFT code holds a lanthanide's 4f shell in the core, it uses pslibrary's PAW files with an added f projector. That projector was set by agreement with VASP, so a repeat in VASP isn't wholly independent. "}, "run_times": ["structure search with the learned potential PET-MAD and D3 (115 atoms): 163 s on 16 vCPUs (AMD EPYC).", "r²SCAN+rVV10 potentials and edges of a bulk crystal in our DFT code (5 atoms): 14 s on 16 vCPUs (Intel Xeon).", "HSE06 band edges of a bulk crystal in our DFT code (5 atoms): 119 s on 16 vCPUs (AMD EPYC).", "r²SCAN+rVV10 relaxation of a slab in our DFT code, 3 runs (45 to 115 atoms): 86 to 1,027 s each on 16 vCPUs (AMD EPYC, Intel Xeon).", "r²SCAN+rVV10 single point of a slab in our DFT code, 3 runs (45 to 115 atoms): 48 to 671 s each on 16 vCPUs (AMD EPYC)."]}